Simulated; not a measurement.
{"material": "P6₃/mmc Zr₃Al₃C₅(0001) on Pm-3m KMgF₃(100)", "family": "metals on semiconductors and insulators", "design": {"substrate": "KMgF3", "film": "Zr3Al3C5", "fit": 1}, "method": "One abrupt interface between two stoichiometric slabs in vacuum, at 0 K, with the film strained to the substrate. Indices are on the axes of each space group's standard setting. Each crystal was relaxed beforehand in r²SCAN+rVV10 in VASP. The learned potential PET-MAD ranked its faces and endings, and with D3 chose the arrangement, and but for magnetic metals and some other magnets set the film's thinning and inner displacements and each slab's far face, which DFT holds as they are. r²SCAN+rVV10 in our DFT code (PAW, 480 eV, dipole correction) relaxed up to 6 Å on each side of the interface, and the same atoms of each slab alone, for up to three pairs of endings. The values are those of the pair with the highest work of separation less the cost of its two cuts, which is the potential's less what the bare slabs gain in DFT. Band edges are those of the unstrained bulk crystals in HSE06, plus any spin–orbit shift from r²SCAN in VASP, lined up by the atoms' potentials in each slab's middle, and followed to the interface along any field there.", "check_against_measurements": {"summary": "The barriers were compared with published measurements on 249 pairs, whatever face was measured and with a pair's two barriers related by its measured gap, and were 0.45 eV off for electrons and 0.53 for holes (root mean square), with the largest misses on wide gaps. Their differences between two substrates under one metal beat predicting none, though for electrons only narrowly without the gaps of over 5 eV, but those between two metals on one substrate didn't: they were 0.44 eV off against 0.38, though 70% of those measured at 0.2 eV or more had the right sign. The works were compared with those of 62 pairs, mostly from liquid drops on ceramics or glass and then raised by 28% (the median by which the solid metals' calculated surface energies exceed their liquids' measured surface tensions), and were 0.76 J/m² too high on average, most of all on nitrides, SiC and diamond, and their differences were worse than predicting none (1.04 against 0.54 J/m²). The dipole is unchecked. Where two metals' barriers were calculated to differ by 0.65 eV or more, the measured difference was typically a third of that, so a ranking of metals is the calculation's, and may not hold in real contacts. The 25 electron barriers that were calculated at 0.6 eV or less, with 1.5 eV or more for holes, were 0.5 eV too low on average. About a fifth of the library was added after this comparison: most of its magnets, ordered alloys and semimetals, every crystal of over 24 atoms, and those with Pr, Nd or a noble gas. Eleven electron barriers with those metals, seven of them Cr's, were then 0.77 eV off, or 0.43 without Cr on BN, which was 2.2 eV too low. Three more were stopped unfinished.", "properties": {"electron barrier": {"bar": "missed, with an error in a change of substrate of 0.63 eV, against a bar of 0.40 and 1.31 for predicting no change", "least_change_taken_as_resolved": "0.65 eV"}, "hole barrier": {"bar": "missed, with an error in a change of substrate of 0.80 eV, against a bar of 0.40 and 1.71 for predicting no change", "least_change_taken_as_resolved": "0.8 eV"}}, "failed": {"a barrier's change between two metals on one substrate": "an error of 0.44 eV, against a bar of 0.40 and 0.38 for predicting no change", "work of separation": "an error in a change of 1.04 J/m², against a bar of 0.45 and 0.54 for predicting no change"}}, "known_limit": "Against measurements of liquid metals on crystals with a gap, this method's works of separation did worse than predicting no change. They are those of ideal, clean faces, and can be many times the measured ones, above all on diamond, SiC and nitrides.", "warnings": ["Nothing tests how far the two crystals would react in time, or whether this interface could be grown. Other faces, endings or oxygen contents can give very different values."], "caution": "Some of these results are doubtful; see the notes after them.", "substrate": {"formula": "KMgF3", "space_group": "Pm-3m", "lattice_lengths_A": [3.95, 3.95, 3.95], "face": "(100)", "cells_in_the_ending": 1, "outer_planes_before_relaxing": "MgF₂, KF at 2.0 Å", "on_the_relaxed_bare_face": "each element's outermost atom lies at a depth of 0.0 Å for F, 0.1 Å for Mg and 2.0 Å for K", "hse06_gap_eV": 9.8, "r2scan_rvv10_gap_without_spin_orbit_coupling_eV": 8.41, "spin_orbit_coupling_included": false, "bare_ionisation_energy_eV": 9.41, "bare_electron_affinity_eV": -0.38}, "film": {"formula": "Zr3Al3C5", "space_group": "P6_3/mmc", "lattice_lengths_A": [3.344, 3.344, 27.586], "face": "(0001)", "cells_in_the_ending": 1, "outer_planes_before_relaxing": "Al, C at 0.7 Å, Zr at 2.3 Å", "on_the_relaxed_bare_face": "each element's outermost atom lies at a depth of 0.0 Å for Al, 0.6 Å for C and 2.3 Å for Zr", "note": "The lattice lengths are the unstrained crystal's, and the bare levels the strained film's.", "bare_work_function_eV": 3.09}, "fit": "5 cells of Zr₃Al₃C₅(0001) on 3 of KMgF₃(100), with [1-100] along [011], in 46.8 Å² and 130 atoms; the film is strained by +0.2% and −3.6% in the plane and +1.1% along its normal", "values": {"electron_barrier_eV": 1.8, "hole_barrier_eV": 8.0, "work_of_separation_J_per_m2": 0.8, "shortest_distance_across_A": 1.89, "interface_dipole_eV": 1.68}, "standard_errors": {}, "definitions": {"electron_barrier_eV": "The substrate's conduction edge less the Fermi level.", "hole_barrier_eV": "The Fermi level less the substrate's valence edge.", "work_of_separation_J_per_m2": "The energy to part the interface into two relaxed slabs, with the film still strained.", "shortest_distance_across_A": "The shortest distance between an atom of the substrate and one of the film.", "interface_dipole_eV": "How far joining raises the film's levels against the substrate's, from where a common vacuum level puts them."}, "search": ["the learned potential PET-MAD, with D3's dispersion, relaxed 32 placings of 4 pairs of endings, and has a work of separation of 0.99 J/m² for this one", "KMgF₃ ends, before relaxing and in one cell of its face, in MgF₂, KF at 2.0 Å", "Zr₃Al₃C₅ ends, before relaxing and in one cell of its face, in Al, C at 0.7 Å, Zr at 2.3 Å"], "other_endings": ["in the same DFT with Zr₃Al₃C₅ ending in AlC, Al at 2.0 Å, C at 2.7 Å, which ranks 0.08 J/m² behind: electron barrier 3.77 eV, hole barrier 6.03 eV, dipole +0.86 eV and work of separation 0.72 J/m², with a bare work function of 4.24 eV for Zr₃Al₃C₅ and Al–F nearest across (its joined cell's furthest atom, of Al, moved 0.43 Å)", "in the same DFT with KMgF₃ ending in KF, MgF₂ at 2.0 Å, which ranks 0.57 J/m² behind: electron barrier 1.13 eV, hole barrier 8.67 eV, dipole +3.65 eV and work of separation 0.24 J/m², with a bare ionisation energy of 8.10 eV for KMgF₃ and Al–F nearest across (its joined cell's furthest atom, of F, moved 2.02 Å; less sure, for a rearranged joined cell and the start of a reaction or of mixing)"], "bonding": "shortest distance across 1.89 Å (Al–F, the film's atom first); contacts within 1.17 times their covalent radii and 0.7 Å of both atoms' shortest: Al–F 6.4 per nm² at 1.89–2.07 Å, Al–Mg 4.3 per nm² at 2.62–3.01 Å", "structure": {"cell_A": [[3.95, 3.95, 0.0], [-7.9, 3.95, 0.0], [0.0, 0.0, 46.08]], "symbols": "K F Mg F F K F Mg F F K F Mg F F K F Mg F F K F Mg F F K F Mg F F K F Mg F F K F Mg F F K F Mg F F K F Mg F F K F Mg F F K F Mg F F K F Mg F F K F Mg F F K F Mg F F Al C Al C Zr C Zr C Zr C Al Al C Al C Zr C Zr C Zr C Al Al C Al C Zr C Zr C Zr C Al Al C Al C Zr C Zr C Zr C Al Al C Al C Zr C Zr C Zr C Al", "substrate_atoms": 75, "positions_from_the_learned_potential_A": [[-3.95, 3.95, 6.93], [-1.98, 5.93, 6.86], [-1.98, 5.92, 8.84], [-3.95, 5.92, 8.85], [-1.98, 3.95, 8.85], [-3.95, 3.95, 10.84], [-1.98, 5.92, 10.83], [-1.98, 5.92, 12.81], [-3.95, 5.92, 12.81], [-1.98, 3.95, 12.81], [-3.95, 3.95, 14.79], [-1.98, 5.92, 14.79], [-1.98, 5.92, 16.76], [-3.95, 5.92, 16.76], [-1.98, 3.95, 16.76], [-3.95, 3.95, 18.74], [-1.98, 5.92, 18.74], [-1.98, 5.93, 20.68], [-3.94, 5.93, 20.75], [-1.98, 3.94, 20.81], [-3.95, 3.95, 22.64], [-1.98, 5.96, 22.72], [-1.94, 5.91, 24.63], [-3.86, 5.79, 25.16], [-1.88, 3.98, 24.54], [-3.95, 7.9, 6.93], [1.97, 1.98, 6.86], [1.97, 1.97, 8.84], [-0.0, 1.97, 8.85], [-5.93, 3.95, 8.85], [-3.95, 7.9, 10.84], [1.97, 1.97, 10.83], [1.98, 1.98, 12.81], [0.0, 1.98, 12.81], [-5.92, 3.95, 12.81], [0.0, 0.0, 14.79], [1.98, 1.98, 14.79], [1.98, 1.98, 16.76], [0.0, 1.98, 16.76], [-5.92, 3.95, 16.76], [0.0, 0.0, 18.74], [1.98, 1.98, 18.74], [-5.91, 5.94, 20.68], [-0.0, 1.97, 20.83], [-5.92, 3.97, 20.79], [0.01, 0.04, 22.65], [-5.77, 6.01, 22.76], [1.93, 1.96, 24.65], [0.0, 2.02, 24.54], [-6.03, 3.95, 24.67], [-0.0, 3.95, 6.93], [-1.98, 1.98, 6.86], [-1.98, 1.97, 8.84], [-0.0, 5.92, 8.85], [1.97, 3.95, 8.85], [-0.0, 3.95, 10.84], [-1.98, 1.97, 10.83], [-1.98, 1.98, 12.81], [-0.0, 5.92, 12.81], [1.98, 3.95, 12.81], [0.0, 3.95, 14.79], [-1.98, 1.98, 14.79], [-1.98, 1.98, 16.76], [-0.0, 5.92, 16.76], [1.98, 3.95, 16.76], [0.0, 3.95, 18.74], [-1.98, 1.98, 18.74], [-1.99, 1.96, 20.7], [-0.01, 5.93, 20.76], [1.97, 3.95, 20.75], [-0.03, 3.92, 22.61], [-2.12, 1.84, 22.81], [-1.95, 2.04, 24.76], [-3.98, 2.25, 25.05], [2.13, 3.92, 25.11], [0.84, 2.73, 39.22], [0.29, 4.55, 38.99], [0.31, 4.55, 37.03], [0.84, 2.72, 36.14], [2.15, 4.02, 34.7], [0.32, 4.56, 33.43], [0.85, 2.73, 32.03], [2.16, 4.05, 30.62], [0.35, 4.59, 29.39], [0.88, 2.69, 27.62], [2.2, 4.01, 27.06], [-1.53, 5.1, 39.22], [-2.08, 6.92, 38.99], [-2.06, 6.92, 37.03], [-1.53, 5.09, 36.14], [-4.17, 2.44, 34.7], [-2.05, 6.93, 33.43], [-1.52, 5.09, 32.03], [-4.14, 2.46, 30.61], [-2.03, 6.94, 29.39], [-1.58, 5.15, 27.5], [-4.13, 2.49, 27.04], [-2.32, 1.94, 39.22], [-2.87, 3.76, 38.99], [-2.85, 3.76, 37.03], [-2.32, 1.93, 36.14], [-1.01, 3.23, 34.7], [-2.84, 3.77, 33.43], [-2.31, 1.94, 32.03], [-0.98, 3.27, 30.6], [-2.84, 3.81, 29.37], [-2.27, 1.93, 27.38], [-0.94, 3.32, 27.2], [-3.9, 7.47, 39.22], [-0.5, 1.39, 38.99], [-0.48, 1.39, 37.03], [-3.9, 7.46, 36.14], [-6.54, 4.81, 34.7], [-0.47, 1.4, 33.43], [-3.89, 7.46, 32.04], [-6.53, 4.83, 30.62], [-0.45, 1.42, 29.39], [-3.93, 7.44, 27.73], [-6.54, 4.77, 27.27], [-4.69, 4.31, 39.22], [-5.24, 6.13, 38.99], [-5.22, 6.13, 37.03], [-4.69, 4.3, 36.14], [-3.38, 5.6, 34.7], [-5.21, 6.14, 33.43], [-4.68, 4.3, 32.03], [-3.36, 5.61, 30.62], [-5.19, 6.17, 29.41], [-4.69, 4.27, 27.7], [-3.47, 5.64, 27.1]], "relaxed_positions_A": [[-3.95, 3.95, 6.93], [-1.98, 5.93, 6.86], [-1.98, 5.92, 8.84], [-3.95, 5.92, 8.85], [-1.98, 3.95, 8.85], [-3.95, 3.95, 10.84], [-1.98, 5.92, 10.83], [-1.98, 5.92, 12.81], [-3.95, 5.92, 12.81], [-1.98, 3.95, 12.81], [-3.95, 3.95, 14.79], [-1.98, 5.92, 14.79], [-1.98, 5.92, 16.76], [-3.95, 5.92, 16.76], [-1.98, 3.95, 16.76], [-3.95, 3.95, 18.74], [-1.98, 5.92, 18.74], [-1.97, 5.91, 20.7], [-3.94, 5.91, 20.69], [-1.96, 3.91, 20.7], [-3.88, 3.94, 22.66], [-1.95, 5.78, 22.66], [-1.87, 5.91, 24.63], [-3.7, 5.84, 25.27], [-1.82, 3.97, 24.54], [-3.95, 7.9, 6.93], [1.97, 1.98, 6.86], [1.97, 1.97, 8.84], [-0.0, 1.97, 8.85], [-5.93, 3.95, 8.85], [-3.95, 7.9, 10.84], [1.97, 1.97, 10.83], [1.98, 1.98, 12.81], [0.0, 1.98, 12.81], [-5.92, 3.95, 12.81], [0.0, 0.0, 14.79], [1.98, 1.98, 14.79], [1.98, 1.98, 16.76], [0.0, 1.98, 16.76], [-5.92, 3.95, 16.76], [0.0, 0.0, 18.74], [1.98, 1.98, 18.74], [-5.91, 5.92, 20.74], [-0.01, 1.95, 20.79], [-5.93, 3.95, 20.76], [-0.03, -0.01, 22.65], [-5.77, 6.07, 22.75], [1.81, 1.77, 24.69], [-0.08, 1.98, 24.28], [-5.89, 3.84, 24.17], [-0.0, 3.95, 6.93], [-1.98, 1.98, 6.86], [-1.98, 1.97, 8.84], [-0.0, 5.92, 8.85], [1.97, 3.95, 8.85], [-0.0, 3.95, 10.84], [-1.98, 1.97, 10.83], [-1.98, 1.98, 12.81], [0.0, 5.92, 12.81], [1.98, 3.95, 12.81], [0.0, 3.95, 14.79], [-1.98, 1.98, 14.79], [-1.98, 1.98, 16.76], [0.0, 5.92, 16.76], [1.98, 3.95, 16.76], [0.0, 3.95, 18.74], [-1.98, 1.98, 18.74], [-2.0, 1.95, 20.74], [-0.01, 5.92, 20.67], [1.97, 3.94, 20.68], [-0.01, 3.9, 22.63], [-2.2, 1.86, 22.77], [-1.95, 2.05, 24.81], [-3.95, 2.29, 25.1], [2.03, 3.99, 25.2], [0.85, 2.88, 39.31], [0.3, 4.69, 39.08], [0.31, 4.7, 37.11], [0.84, 2.86, 36.22], [2.16, 4.17, 34.78], [0.32, 4.71, 33.52], [0.85, 2.85, 32.13], [2.15, 4.2, 30.73], [0.36, 4.7, 29.49], [0.83, 2.89, 27.97], [2.18, 4.08, 27.12], [-1.52, 5.25, 39.31], [-2.07, 7.06, 39.08], [-2.06, 7.07, 37.11], [-1.53, 5.23, 36.22], [-4.16, 2.59, 34.78], [-2.05, 7.08, 33.52], [-1.53, 5.25, 32.12], [-4.13, 2.6, 30.69], [-2.04, 7.11, 29.42], [-1.57, 5.28, 27.63], [-4.12, 2.62, 27.14], [-2.31, 2.09, 39.31], [-2.86, 3.9, 39.08], [-2.85, 3.91, 37.11], [-2.32, 2.07, 36.22], [-1.0, 3.38, 34.78], [-2.84, 3.92, 33.52], [-2.31, 2.07, 32.11], [-0.99, 3.42, 30.69], [-2.86, 3.98, 29.47], [-2.26, 2.03, 27.48], [-0.94, 3.44, 27.28], [-3.89, 7.62, 39.31], [-0.49, 1.53, 39.08], [-0.48, 1.54, 37.11], [-3.9, 7.6, 36.22], [-6.53, 4.96, 34.78], [-0.47, 1.55, 33.52], [-3.89, 7.59, 32.11], [-6.53, 4.97, 30.71], [-0.42, 1.53, 29.44], [-3.92, 7.59, 27.88], [-6.52, 4.98, 27.16], [-4.68, 4.46, 39.31], [-5.23, 6.27, 39.08], [-5.22, 6.28, 37.11], [-4.69, 4.44, 36.22], [-3.37, 5.75, 34.78], [-5.21, 6.29, 33.52], [-4.68, 4.45, 32.12], [-3.36, 5.74, 30.73], [-5.21, 6.29, 29.46], [-4.66, 4.4, 27.92], [-3.48, 5.78, 27.14]], "largest_force_eV_per_A": 0.037}, "notes_on_the_results": {"warnings": ["The slab of KMgF₃ carries a field, by which its levels are put 0.21 eV lower at the interface than in its middle. The values are less sure for that.", "Zr₃Al₃C₅ has few states at its Fermi level, which its faces, strain or doping can therefore move, and it's calculated without spin–orbit coupling."]}, "run_times": ["structure search with the learned potential PET-MAD and D3 (130 atoms): 256 s on 16 vCPUs (AMD EPYC).", "r²SCAN+rVV10 potentials and edges of a bulk crystal in our DFT code (5 atoms): 4 s on 16 vCPUs (AMD EPYC).", "HSE06 band edges of a bulk crystal in our DFT code (5 atoms): 8 s on 16 vCPUs (Intel Xeon).", "r²SCAN+rVV10 relaxation of a slab in our DFT code, 2 runs (130 atoms): 3,734 to 4,181 s each on 16 vCPUs (AMD EPYC, Intel Xeon).", "r²SCAN+rVV10 single point of a slab in our DFT code (130 atoms): 2,287 s on 60 vCPUs (Intel Xeon).", "r²SCAN+rVV10 relaxation of a slab in our DFT code, 6 runs (55 to 130 atoms): 26 to 448 s each on 16 vCPUs (AMD EPYC, Intel Xeon).", "r²SCAN+rVV10 single point of a slab in our DFT code, 4 runs (55 to 75 atoms): 108 to 400 s each on 16 vCPUs (Intel Xeon).", "r²SCAN+rVV10 single point of a slab in our DFT code, 2 runs (130 atoms): 430 to 592 s each on 60 vCPUs (AMD EPYC, Intel Xeon)."]}